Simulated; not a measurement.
{"property": "nucleation of a metal on a surface: a small cluster, flat against heaped", "metal": "Pd", "atoms": 6, "substrate": "bare RuO₂(110)", "series": ["Pd clusters on bare RuO₂(110), by the number of atoms", "Clusters of 6 atoms on bare RuO₂(110), by the metal", "Clusters of 6 Pd atoms, by the substrate"], "slab": "The slab was cut from the bulk crystal, with 3 trilayers. The lowest is held at the bulk's places. Its cell has 108 atoms. This slab's lowest state is magnetic in r²SCAN+rVV10, and more weakly so in RPBE, which wasn't checked against a measurement.", "method": "Plane-wave PAW DFT, with a dipole correction, a 3×3 k-mesh and 0.15 eV of Gaussian smearing, from which the energies are extrapolated to none. PBEsol (cutoff 510 eV) chose the structures. r²SCAN+rVV10 (570 eV) and RPBE (510 eV) relaxed those again wherever they give a value, with no wider search. All are on r²SCAN+rVV10's lattice. In the DFT code each final energy had a search for lower electronic states with collinear spins, which doesn't try every magnetic order. There is no spin–orbit, zero-point or thermal term, and no vibrations were calculated. The free atom is in each method's lowest state, which needn't be the real atom's.", "search": "The learned potentials PET-MAD-S v1.6.0 and PET-OMat-S v1.0.0 (with D3) and a third one relaxed 510 random, grown and altered starts, and any that split or came within 4.3 Å of its periodic image was dropped. PBEsol at 450 eV on a 2×2 k-mesh shifted off Γ began to relax 22 of their low structures, and went on with 5, of which 3 had the full settings. A potential also chose some of the relaxations' steps, but every structure here ends on DFT's own forces (at most 0.06 eV/Å, or 0.08 in the other relaxed methods).", "definitions": "A cluster is heaped if an atom sits on top of others, or stands over 1.2 Å above one and clearly further from the slab, so an upright one counts. Any other is called flat, and can be tilted, puckered or even three-dimensional. Either may be a saddle. One under which a bond of the slab has parted counts apart, as reacted. Reactions, alloying and defects weren't searched for. But for their difference, the energies are of the lower of flat and heaped, and a positive binding is a gain.", "known_errors": "This method missed our own marks against measurements. In r²SCAN+rVV10, dimers' binding on metals had a median error of 47% (0.09 eV; always guessing the measured median gives 34%), too strong in 6 of 14, with the right sign in 10 of 11 changes over 0.1 eV. Lone atoms' binding, nearly all on metals, had a median error of 26% (0.53 eV; always guessing the measured median gives 15%), too strong in 21 of 26, with the right sign in 48 of 62 changes over 0.1 eV. Whether the flat cluster of six is the lower gave the observed wetting in 50 of 59 pairs, and wrongly said 'wets' in 9 and 'does not wet' in 0, while guessing that metals alone are wetted gets 50. No nitride, silica or passivated face was among these. A search of twice the effort from another seed, on 25 random pairs of this sort, ended over 0.1 eV lower for 8 of 129 structures and as much higher for 1 (by at most 1.2 eV, or 11% of that one's binding against free atoms). It found 6 forms that the first hadn't, and missed 3. With a denser mesh (and a metal one layer thicker) or a wider sheet, the binding per atom of 12 clusters of four against free atoms moved by at most 0.09 eV (2%). Heaped less flat moved by at most 0.11 eV (10% of its mean size), but for one case whose new search missed the lowest heap, by 2.0 eV.", "doubts": ["Bulk Pd is magnetic in r²SCAN+rVV10 and RPBE, which the real metal isn't.", "Some of these results are doubtful; see the notes after them."], "energies_eV": {"heaped less flat, for the whole cluster (positive if flat is lower)": {"PBEsol": -0.01, "r²SCAN+rVV10": -0.31, "RPBE": -0.29}, "binding per atom, against lone adatoms": {"PBEsol": 0.9, "r²SCAN+rVV10": 0.8, "RPBE": 0.63}, "binding of the last atom, against a lone adatom": {"PBEsol": 0.67, "r²SCAN+rVV10": 0.55, "RPBE": 0.45}, "energy per atom over the bulk metal": {"PBEsol": 1.04, "r²SCAN+rVV10": 1.03, "RPBE": 0.84}, "binding per atom, against free atoms": {"PBEsol": 3.41, "r²SCAN+rVV10": 3.41, "RPBE": 2.25}, "binding against two clusters, of 4 and 2 atoms": {"PBEsol": 1.42, "r²SCAN+rVV10": 1.41, "RPBE": 1.29}, "binding against two clusters, of 3 and 3 atoms": {"PBEsol": 1.9, "r²SCAN+rVV10": 1.53, "RPBE": 1.74}}, "agreement_on_the_sign": {"heaped less flat, for the whole cluster (positive if flat is lower)": "too close to tell, as a value is within 0.05 eV of zero", "binding per atom, against lone adatoms": "all 3 methods agree"}, "structures_in_PBEsol": {"surface_cell_ang": [[11.25, 0.0], [-4.16, 10.45]], "flat": {"shape": "planar", "raised_atoms": 0, "distances_between_neighbours_ang": [2.48, 2.54, 2.54, 2.58, 2.58, 2.58, 2.58], "each_atom's_nearest_in_the_slab_ang": ["O 2.06", "O 2.08", "O 2.08", "O 2.06", "O 2.08", "O 2.08"], "heights_over_the_clean_slab's_highest_atom_but_H_ang": [1.13, 1.11, 1.11, 1.13, 1.11, 1.11], "largest_move_of_a_slab_atom_but_H_ang": 0.18, "bader_charge_e": 1.19, "atoms'_Hirshfeld_moments_muB": [0.0, 0.0, 0.0, 0.0, 0.0, 0.0], "moment_of_the_cell_muB": 3.4, "work_function_eV": 5.0, "binding_within_the_cluster_lifted_off_and_frozen_eV": 11.13, "binding_of_that_frozen_cluster_to_the_slab_eV": 9.29, "distance_to_its_periodic_image_ang": 5.6, "atoms_from_its_middle_ang": ["Pd -0.70 -1.03 0.01", "Pd 1.42 -2.50 -0.01", "Pd 2.85 -0.39 -0.01", "Pd 0.70 1.03 0.01", "Pd -2.85 0.39 -0.01", "Pd -1.42 2.50 -0.01"], "nearest_slab_atoms_ang": ["O -1.70 -2.51 -1.00", "O 1.70 2.51 -1.00", "O 0.86 -4.20 -1.07", "O 4.22 0.76 -1.07", "O -4.22 -0.76 -1.07", "O -0.86 4.20 -1.07", "O -1.95 -0.15 -2.45", "O 1.95 0.15 -2.45", "O -0.58 1.87 -2.45", "O 0.58 -1.87 -2.45", "Ru -2.56 1.73 -2.30", "Ru 2.56 -1.73 -2.30", "Ru 0.00 0.00 -2.43", "O 3.20 -3.62 -2.21", "O -3.20 3.62 -2.21", "O 4.54 -1.64 -2.21", "O -4.54 1.64 -2.21", "Ru -3.03 -1.76 -2.26", "Ru 3.03 1.76 -2.26", "Ru -0.52 -3.46 -2.26", "Ru 0.52 3.46 -2.26"]}, "heaped": {"shape": "three-dimensional", "raised_atoms": 1, "distances_between_neighbours_ang": [2.56, 2.58, 2.58, 2.6, 2.6, 2.61, 2.61, 2.62, 2.63], "each_atom's_nearest_in_the_slab_ang": ["O 2.04", "O 2.03", "O 2.03", "O 2.02", "O 4.39", "O 2.09"], "heights_over_the_clean_slab's_highest_atom_but_H_ang": [1.14, 1.1, 1.1, 1.15, 2.98, 1.06], "largest_move_of_a_slab_atom_but_H_ang": 0.25, "bader_charge_e": 1.09, "atoms'_Hirshfeld_moments_muB": [0.0, 0.0, 0.0, 0.0, 0.0, 0.0], "moment_of_the_cell_muB": 3.3, "work_function_eV": 4.69, "binding_within_the_cluster_lifted_off_and_frozen_eV": 11.74, "binding_of_that_frozen_cluster_to_the_slab_eV": 8.7, "distance_to_its_periodic_image_ang": 5.6, "atoms_from_its_middle_ang": ["Pd -0.77 2.34 -0.28", "Pd 1.35 0.82 -0.32", "Pd -0.10 -1.29 -0.32", "Pd -2.23 0.22 -0.27", "Pd -0.43 0.52 1.56", "Pd 2.18 -2.60 -0.36"], "nearest_slab_atoms_ang": ["O -3.51 -0.96 -1.31", "O -0.98 -2.75 -1.42", "O 2.41 2.23 -1.32", "O -0.16 3.95 -1.38", "O 1.60 -4.37 -1.31", "O 1.30 -2.13 -2.77", "Ru 3.27 -2.01 -2.66", "Ru 0.69 -0.26 -2.70", "Ru -1.85 1.49 -2.61", "O 0.12 1.62 -2.74", "O -1.26 -0.39 -2.78", "O 2.67 -0.15 -2.58", "O -2.51 3.38 -2.50", "O -3.83 1.39 -2.56", "O 3.91 -3.88 -2.56", "Ru 1.21 3.22 -2.58", "Ru 0.23 -3.74 -2.58", "Ru -2.37 -1.98 -2.58", "Ru 3.76 1.48 -2.52"]}}, "lone_adatom": {"binding_against_the_free_atom_eV": {"PBEsol": 2.5, "r²SCAN+rVV10": 2.61, "RPBE": 1.62}, "in_PBEsol": {"each_atom's_nearest_in_the_slab_ang": ["O 2.02"], "heights_over_the_clean_slab's_highest_atom_but_H_ang": [1.05], "largest_move_of_a_slab_atom_but_H_ang": 0.26, "bader_charge_e": 0.31, "atoms'_Hirshfeld_moments_muB": [0.0], "moment_of_the_cell_muB": 4.6, "work_function_eV": 5.0}}, "free_atom's_unpaired_electrons": {"PBEsol": 0.0, "r²SCAN+rVV10": 0.0, "RPBE": 0.0}, "bulk_metal_cohesive_energy_eV": {"PBEsol": 4.44, "r²SCAN+rVV10": 4.44, "RPBE": 3.09}, "clean_slab_in_PBEsol": {"work_function_eV": 5.39}, "other_runs": "Those of the lone adatom, the clean slab and the other references are in this pair's record of two atoms, and each smaller cluster's in its own.", "notes_on_the_results": {"doubts": ["The clean slab is magnetic in PBEsol, r²SCAN+rVV10 and RPBE, which may be an artefact, and the energies there include whatever of that magnetism the metal quenches."]}, "run_times": ["relaxations with a learned potential, and not DFT, 5 runs (114 atoms): 1 to 45 s each on one shared H100.", "search for a cluster's structures on the learned potential PET-MAD-S v1.6.0 (114 atoms): 935 s on 8 vCPUs (AMD EPYC).", "search for a cluster's structures on the learned potential PET-OMat-S v1.0.0 (114 atoms): 744 s on 8 vCPUs (AMD EPYC).", "PBEsol points of a first look at a cluster, in the DFT code, 10 runs (114 atoms): 13 to 26 s each on one H100.", "PBEsol points of a first look at a cluster (first steps chosen on PET-MAD-S v1.6.0, corrected to them), in the DFT code, 7 runs (114 atoms): 22 to 66 s each on one H100.", "PBEsol points of a first look at a cluster (first steps chosen on PET-OMat-S v1.0.0, corrected to them), in the DFT code, 5 runs (114 atoms): 22 to 37 s each on one H100.", "PBEsol points that relax a cluster (first steps chosen on PET-OMat-S v1.0.0, corrected to them), in the DFT code, 2 runs (114 atoms): 26 to 45 s each on one H100.", "PBEsol points that relax a cluster, with the search for lower states, in the DFT code (114 atoms): 77 s on one H100.", "PBEsol points that relax a cluster, with the search for lower states (first steps chosen on PET-OMat-S v1.0.0, corrected to them), in the DFT code, 2 runs (114 atoms): 59 to 66 s each on one H100.", "r²SCAN+rVV10 points that relax a cluster, with the search for lower states, in the DFT code (114 atoms): 84 s on one H100.", "RPBE points that relax a cluster, with the search for lower states, in the DFT code (114 atoms): 83 s on one H100.", "PBEsol single points of a cluster lifted off its slab, with the search for lower states, in the DFT code, 2 runs (6 atoms): 10 to 11 s each on one H100.", "r²SCAN+rVV10 points that relax a cluster, with the search for lower states (first steps chosen on PET-OMat-S v1.0.0, corrected to them), in the DFT code (114 atoms): 92 s on one H100.", "RPBE points that relax a cluster, with the search for lower states (first steps chosen on PET-OMat-S v1.0.0, corrected to them), in the DFT code (114 atoms): 83 s on one H100."]}